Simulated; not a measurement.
{"film": "amorphous Ga–Zn oxide (Ga:Zn = 2:1)", "defect": "an added H₂ molecule", "series": "H₂ molecules in amorphous Ga–Zn oxide (Ga:Zn = 2:1), from site to site", "method": "Plane-wave PAW DFT in our DFT code, at the one k-point (¼, ¼, ¼) and at the film's own fixed lattice. r²SCAN found the structures, with the middle of a smooth cutoff at 330 eV in the searches and then at 540 eV. HSE06, DD-PBE0 and HISS are single points at those structures, at 510 eV. DD-PBE0 has 1/ε∞ = 0.313 of exact exchange, by the film's calculated ε∞, and HISS is a double range-separated hybrid. An even number of electrons was relaxed without spin, and then tested for a lower magnetic state in r²SCAN, but in the hybrids only at saddles with a narrow gap. \"HSE06, relaxed\" is no single point, but has each structure converged again in HSE06. At each charge DFT relaxed starting structures about the site, and for a full shell that stayed there a learned potential proposed more. The lowest form at the site was taken, which needn't be the lowest in the cell. Where hops were searched, it then settled, step by step, into any lower minimum that it reaches with its electrons kept, either over less than 0.2 eV or, if that minimum is no hop away, by a way no higher than its lowest hop. Values are for the settled form unless they say otherwise. Only intact H₂ was searched, and a split pair may lie lower. Its turning is treated as a harmonic vibration, which is crude in a wide void. A hop moves an O or H by over 1.5 Å to another site, or changes what an H is bonded to. It keeps any trapped electrons at every minimum and saddle on its way, and in r²SCAN has a barrier back of at least 0.15 eV. Its barrier is r²SCAN's highest saddle over the start, with no zero-point energy or correction for images. Where it has several, those within 0.1 eV of that one were tested too, and some lower ones, as where its prefactor is large. Its rate adds the waiting time over any of them that lengthens the wait by a quarter or more in some method. An untested one may still be the slowest. A rate is along that one way, and counts no time in any minimum but the start. A hop's end may fall further. A single hop may be undone, so these aren't the activation energies of diffusion. Climbing-image nudged elastic bands (NEBs) ran towards the likeliest neighbouring minima. A saddle was sought at each hump, and any that converged was relaxed down both sides, until saddles, or NEBs with no hump, joined the two ends, or a few rounds had run. The lowest hops found are given, with each sort of end in turn. Rates are from harmonic transition-state theory with quantum modes and no thermal expansion, times Skodje and Truhlar's tunnelling factor for a parabolic barrier. A prefactor is one saddle's rate divided by exp(−barrier/kT), so it includes the zero-point energy, which the barrier leaves out. Every method's rate has r²SCAN's prefactor, in which any other mode within 15 cm⁻¹ of zero counts as 15. The modes are the whole cell's, at the lower cutoff. Structures and charges are r²SCAN's. In, Ga and Zn count as bonded to O within 2.65, 2.35 and 2.5 Å, and to H within 2.45, 2.2 and 2.25. A bond to O is broken or made if it passes that by 0.15 Å on both sides. Coordinates are in Å from the O, the vacant site, the H or the middle of two H.", "film's_making": "The film is modelled by 8 cubic, periodic and stoichiometric cells of 168 atoms, with no surface and no hydrogen of their own. A learned potential cooled each from a melt, at 10 K/ps from 1,900 to 700 K, at no pressure. r²SCAN relaxed the cells to zero pressure, though a cube keeps a shear stress of about 1 GPa, and aged them: it put a vacancy (neutral, and +2) or a proton at each O, or a hydride beside each metal atom, relaxed, undid that and relaxed again, and kept any form that was over 0.04 eV lower with no O–O or metal–metal bond. A wider search can still find lower ones. A sputtered or ALD film isn't made so, and its structure may differ.", "known_errors": "At 34 sites r²SCAN's search was repeated with twice the effort and another seed. Of their 50 lowest barriers, 37 stayed within 0.05 eV. The rest moved by a median of 24%, and three several-fold, mostly as the defect began in another form. At the full cutoff and with opposite finite differences, 12 hops' r²SCAN prefactors moved by 0.08 of a decade (root mean square; 20%), but the harmonic approximation itself wasn't tested. Converged again in cells eight times as large, in r²SCAN at the lower cutoff, 61 barriers moved by 0.10 eV (root mean square; 12% of their mean), and most where the defect rearranges the film widely. Nine more had saddles whose filled level lay over r²SCAN's conduction edge or within 0.3 eV of it, and at least four of those ionised. Even with their electrons kept at the defect, the nine fell by 25% on average (17% in HSE06 at those structures), and two by over 75%. At the same structures, 31 r²SCAN barriers differed in VASP by 0.05 eV (root mean square; 6%). Against the RPA at the same structures, 36 barriers of defects with H were on average 12% lower in r²SCAN, and 7 to 8% in HSE06 and DD-PBE0, while HISS's scattered by 12%. For 24 of bare vacancies, the root mean square difference was 5% in HSE06 and DD-PBE0, 10% in r²SCAN and 14% in HISS.", "lab_check": "We found no measured barrier or rate that is known to be this defect's, so these values are unchecked. Models of films' anneals and transistors' drift that were built on like calculations have missed their tests against measurements.", "cell": {"atoms": "Ga48 Zn24 O96", "side_Å": 12.83, "film's_density_g/cm³": 5.08}, "site": "cell 1, site 148, an O that was chosen beside its cell's widest void", "charges": [{"charge": "0", "start": {"hydrogen_is": "H₂", "hydrogen": [{"nearest_O_Å": 2.843, "other_H_Å": 0.746, "Bader_charge_e": 0.0}, {"nearest_O_Å": 2.646, "other_H_Å": 0.746, "Bader_charge_e": 0.0}]}, "search": "66 relaxations at neighbouring places, 58 NEBs and 58 saddles", "hops": [{"hop": "H₂ moves to another place", "saddles_on_the_way": 2, "H_moves_Å": [4.38, 4.53], "film's_change": {"furthest_move": "O by 1.46 Å", "move_over_0.5_Å": "3 O", "bonds_broken": "1 Zn–O", "bonds_made": "1 Ga–O and 1 Zn–O"}, "saddle": {"its_unstable_mode_moves_most": "H", "hydrogen": [{"nearest_O_Å": 2.308, "other_H_Å": 0.742, "Bader_charge_e": -0.01}, {"nearest_O_Å": 2.35, "other_H_Å": 0.742, "Bader_charge_e": 0.0}], "atoms_within_3.5_Å_of_the_moving_H_xyz": "H 0.00 0.00 0.00; H 0.50 -0.04 -0.54; O -2.13 -0.45 -0.77; Zn -1.36 1.26 -1.58; O -0.04 -2.62 0.02; O 0.23 2.44 -1.14; O 1.34 1.92 1.37; O 2.59 -0.82 0.21; O -0.96 1.62 2.04; Ga -0.36 2.70 0.60; Ga 1.52 -2.22 0.76; Ga -1.74 -2.18 -0.43; Ga 2.73 1.04 0.51; O -2.13 2.57 -0.26", "imaginary_wavenumber_cm⁻¹": 184}, "end": {"hydrogen_is": "H₂", "hydrogen": [{"nearest_O_Å": 2.179, "other_H_Å": 0.75, "Bader_charge_e": 0.05}, {"nearest_O_Å": 2.469, "other_H_Å": 0.75, "Bader_charge_e": -0.07}]}, "end_over_the_start_eV": {"r²SCAN": 0.22, "HSE06": 0.21, "DD-PBE0": 0.14, "HISS": 0.05, "HSE06, relaxed": 0.22}, "barrier_eV": {"r²SCAN": 0.47, "HSE06": 0.46, "DD-PBE0": 0.4, "HISS": 0.31, "HSE06, relaxed": 0.47}, "barrier's_range_across_methods": {"eV": 0.16, "percent_of_their_mean": 38}, "zero-point_change_eV": 0.11, "rates": {"100 °C": {"prefactor_THz": 0.0081, "log10_of_the_rate_per_second": {"r²SCAN": 3.5, "HSE06": 3.7, "DD-PBE0": 4.6, "HISS": 5.7, "HSE06, relaxed": 3.6}, "range_in_decades": 2.2, "H's_rate_over_D's": 1.1}, "250 °C": {"prefactor_THz": 0.013, "log10_of_the_rate_per_second": {"r²SCAN": 5.5, "HSE06": 5.7, "DD-PBE0": 6.3, "HISS": 7.1, "HSE06, relaxed": 5.6}, "range_in_decades": 1.6, "H's_rate_over_D's": 1.2}, "400 °C": {"prefactor_THz": 0.016, "log10_of_the_rate_per_second": {"r²SCAN": 6.6, "HSE06": 6.7, "DD-PBE0": 7.2, "HISS": 7.9, "HSE06, relaxed": 6.7}, "range_in_decades": 1.2, "H's_rate_over_D's": 1.3}}}, {"hop": "from H₂ to one H on metal and a hydroxyl", "saddles_on_the_way": 1, "H_moves_Å": [2.62, 2.05], "film's_change": {"furthest_move": "Zn by 0.92 Å", "move_over_0.5_Å": "1 Zn, 1 Ga and 1 O", "bonds_broken": "1 Ga–O and 2 Zn–O", "bonds_made": "1 Ga–O"}, "saddle": {"its_unstable_mode_moves_most": "H", "hydrogen": [{"nearest_O_Å": 1.303, "next_O_Å": 2.6, "between_those_O_Å": 2.8, "nearest_O's_metals": "Ga at 1.84 Å (4 O), Ga at 1.85 Å (5 O)", "its_metals": "Zn at 2.16 Å (3 O)", "other_H_Å": 0.947, "Bader_charge_e": 0.39}, {"nearest_O_Å": 2.243, "its_metals": "Zn at 1.79 Å (3 O)", "other_H_Å": 0.947, "Bader_charge_e": -0.39}], "atoms_within_3.5_Å_of_the_moving_H_xyz": "H 0.00 0.00 0.00; H 0.84 0.37 -0.24; O -1.23 -0.33 0.26; Zn 0.40 1.11 -1.80; Ga -2.02 1.33 0.13; O 0.62 -2.15 1.32; Ga -1.56 -1.85 1.27; O -1.37 2.00 -1.50; O 0.28 -0.49 -2.87; O -1.36 2.75 1.08; Ga 2.44 -2.05 1.17; Zn 1.86 -1.67 -2.36; Zn 0.51 -3.41 -0.30", "imaginary_wavenumber_cm⁻¹": 661}, "end": {"hydrogen_is": "one H on metal and a hydroxyl", "hydrogen": [{"nearest_O_Å": 1.007, "next_O_Å": 2.4, "between_those_O_Å": 2.77, "nearest_O's_metals": "Ga at 1.89 Å (4 O), Ga at 1.90 Å (5 O)", "other_H_Å": 1.42, "Bader_charge_e": 0.58}, {"nearest_O_Å": 2.397, "its_metals": "Zn at 1.62 Å (3 O)", "other_H_Å": 1.42, "Bader_charge_e": -0.46}]}, "end_over_the_start_eV": {"r²SCAN": 0.51, "HSE06": 0.43, "DD-PBE0": 0.42, "HISS": 0.43, "HSE06, relaxed": 0.43}, "barrier_eV": {"r²SCAN": 0.7, "HSE06": 0.68, "DD-PBE0": 0.69, "HISS": 0.72, "HSE06, relaxed": 0.68}, "barrier's_range_across_methods": {"eV": 0.04, "percent_of_their_mean": 6}, "zero-point_change_eV": 0.04, "rates": {"100 °C": {"prefactor_THz": 0.57, "log10_of_the_rate_per_second": {"r²SCAN": 2.3, "HSE06": 2.6, "DD-PBE0": 2.5, "HISS": 2.0, "HSE06, relaxed": 2.5}, "range_in_decades": 0.5, "H's_rate_over_D's": 2.1}, "250 °C": {"prefactor_THz": 0.4, "log10_of_the_rate_per_second": {"r²SCAN": 4.8, "HSE06": 5.1, "DD-PBE0": 5.0, "HISS": 4.7, "HSE06, relaxed": 5.0}, "range_in_decades": 0.4, "H's_rate_over_D's": 2.0}, "400 °C": {"prefactor_THz": 0.31, "log10_of_the_rate_per_second": {"r²SCAN": 6.2, "HSE06": 6.4, "DD-PBE0": 6.3, "HISS": 6.1, "HSE06, relaxed": 6.4}, "range_in_decades": 0.3, "H's_rate_over_D's": 1.9}}}, {"hop": "from H₂ to one H on metal and a hydroxyl", "saddles_on_the_way": 1, "H_moves_Å": [2.08, 1.16], "film's_change": {"furthest_move": "O by 0.72 Å", "move_over_0.5_Å": "2 O", "bonds_broken": "2 Zn–O", "bonds_made": "1 Ga–O and 2 Zn–O"}, "saddle": {"its_unstable_mode_moves_most": "H", "hydrogen": [{"nearest_O_Å": 2.222, "its_metals": "Ga at 1.98 Å (4 O)", "other_H_Å": 0.986, "Bader_charge_e": -0.44}, {"nearest_O_Å": 1.245, "next_O_Å": 2.47, "between_those_O_Å": 2.59, "nearest_O's_metals": "Ga at 1.82 Å (4 O), Zn at 1.97 Å (4 O)", "other_H_Å": 0.986, "Bader_charge_e": 0.41}], "atoms_within_3.5_Å_of_the_moving_H_xyz": "H 0.00 0.00 0.00; H -0.28 0.78 0.53; O 0.21 -1.10 -0.53; Zn -0.47 -2.13 1.00; O -2.12 -1.13 0.58; Ga -1.82 0.36 1.68; Ga 1.91 -1.47 -1.08; O 1.93 -0.92 1.78; Ga -2.10 -1.41 -1.25; Ga 1.06 0.28 2.91; O -1.78 -0.12 -2.59; O -0.68 0.51 3.10; O 3.16 -0.23 -0.63; O -2.53 1.96 1.20; Ga 3.22 0.52 1.07", "imaginary_wavenumber_cm⁻¹": 806}, "end": {"hydrogen_is": "one H on metal and a hydroxyl", "hydrogen": [{"nearest_O_Å": 2.344, "its_metals": "Ga at 1.77 Å (4 O), Ga at 1.89 Å (4 O)", "other_H_Å": 1.71, "Bader_charge_e": -0.52}, {"nearest_O_Å": 0.972, "next_O_Å": 2.61, "between_those_O_Å": 2.67, "nearest_O's_metals": "Ga at 1.86 Å (4 O), Zn at 2.04 Å (4 O)", "other_H_Å": 1.71, "Bader_charge_e": 0.58}]}, "end_over_the_start_eV": {"r²SCAN": 0.57, "HSE06": 0.5, "DD-PBE0": 0.49, "HISS": 0.56, "HSE06, relaxed": 0.51}, "barrier_eV": {"r²SCAN": 0.87, "HSE06": 0.87, "DD-PBE0": 0.87, "HISS": 0.93, "HSE06, relaxed": 0.87}, "barrier's_range_across_methods": {"eV": 0.07, "percent_of_their_mean": 8}, "zero-point_change_eV": 0.05, "rates": {"100 °C": {"prefactor_THz": 0.091, "log10_of_the_rate_per_second": {"r²SCAN": -0.8, "HSE06": -0.8, "DD-PBE0": -0.8, "HISS": -1.7, "HSE06, relaxed": -0.8}, "range_in_decades": 0.9, "H's_rate_over_D's": 2.5}, "250 °C": {"prefactor_THz": 0.055, "log10_of_the_rate_per_second": {"r²SCAN": 2.3, "HSE06": 2.4, "DD-PBE0": 2.3, "HISS": 1.7, "HSE06, relaxed": 2.3}, "range_in_decades": 0.6, "H's_rate_over_D's": 2.3}, "400 °C": {"prefactor_THz": 0.039, "log10_of_the_rate_per_second": {"r²SCAN": 4.1, "HSE06": 4.1, "DD-PBE0": 4.1, "HISS": 3.6, "HSE06, relaxed": 4.1}, "range_in_decades": 0.5, "H's_rate_over_D's": 2.1}}}], "notes": ["It also shifts to and from a neighbouring place, over less than 0.2 eV and with too low a barrier back to count as a hop."]}], "note_on_the_runs": "A run of rough relaxations has up to four, with the time of all and the steps of the longest.", "run_times": ["rough r²SCAN relaxations of a search, in our DFT code, 18 runs (170 atoms): 218 to 2,559 s each on 4 vCPUs (AMD EPYC, Intel Xeon).", "rough r²SCAN bands, with their saddles and descents, in our DFT code, 46 runs (170 atoms): 200 to 10,539 s each on 4 vCPUs (AMD EPYC, Intel Xeon).", "rough r²SCAN bands, with their saddles and descents, in our DFT code, 12 runs (170 atoms): 428 to 2,012 s each on 8 vCPUs (AMD EPYC, AMD EPYC 9755, Intel Xeon).", "r²SCAN saddle search and single point, in our DFT code, 3 runs (170 atoms): 453 to 502 s each on 8 vCPUs (AMD EPYC 9755).", "single points in HSE06, DD-PBE0, HISS, with the search for lower states, in our DFT code, 6 runs (170 atoms): 1,302 to 1,720 s each on 16 vCPUs (AMD EPYC 9755).", "HSE06 saddle search and single point, in our DFT code, 3 runs (170 atoms): 1,257 to 1,480 s each on 16 vCPUs (AMD EPYC 9755).", "r²SCAN relaxation and single point, in our DFT code, 3 runs (170 atoms): 330 to 401 s each on 8 vCPUs (AMD EPYC 9755).", "HSE06 relaxation and single point, in our DFT code, 3 runs (170 atoms): 847 to 981 s each on 16 vCPUs (AMD EPYC 9755).", "the whole cell's rough r²SCAN force constants, by finite differences, in our DFT code, 4 runs (170 atoms): 4,296 to 7,285 s each on 16 vCPUs (AMD EPYC, AMD EPYC 9755, Intel Xeon).", "the whole cell's rough r²SCAN force constants, by finite differences, in our DFT code (170 atoms): 174 s on one H100.", "single points in r²SCAN, HSE06, DD-PBE0, HISS, with the search for lower states, in our DFT code, 2 runs (170 atoms): 66 to 82 s each on one H100."]}